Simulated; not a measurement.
{"film": "amorphous In–Ga–Zn oxide (In:Ga:Zn = 2:1:1)", "defect": "one added O", "series": "Added O atoms in amorphous In–Ga–Zn oxide (In:Ga:Zn = 2:1:1), from site to site", "method": "Plane-wave PAW DFT in our DFT code, at the one k-point (¼, ¼, ¼) and at the film's own fixed lattice. r²SCAN found the structures, with the middle of a smooth cutoff at 330 eV in the searches and then at 540 eV. HSE06, DD-PBE0 and HISS are single points at those structures, at 510 eV. DD-PBE0 has 1/ε∞ = 0.267 of exact exchange, by the film's calculated ε∞, and HISS is a double range-separated hybrid. An even number of electrons was relaxed without spin, and then tested for a lower magnetic state in r²SCAN, but in the hybrids only at a peroxide's saddles with a narrow gap. \"HSE06, relaxed\" is no single point, but has each structure converged again in HSE06. At each charge DFT relaxed starting structures about the site. Where a first round of those gave a form of the wanted sort, with an even number of electrons, a learned potential proposed more. The lowest form of that sort was taken, which needn't be the lowest in the cell. Where hops were searched, it then settled, step by step, into any lower minimum that it reaches with its charge kept, either over less than 0.2 eV or, if that minimum is no hop away, by a way no higher than its lowest hop. The film wasn't annealed about it. At −2 the added O is an oxide ion like the rest, and is taken to be the one that is left over when all O are matched to the perfect film's sites by the least movement. At 0 two O are bonded, as a peroxide. The first starts lay within about 3.5 Å of the chosen O, and were followed wherever they relaxed to. The charge −1, which has one hole within 4.2 Å of the added O, was searched from their forms. A single hole counts as trapped if two atoms have at least 0.45 of its spin in r²SCAN, by Hirshfeld's moments. r²SCAN tends to spread a hole, and to distort the film too little about it. It may find none where a hybrid would, and the hybrids' single points may bind one too weakly. That, or a missed form, would make the correlation energy U too low. So a hole was also relaxed in HSE06 directly, with the metals pushed back from one O near the defect, and the spin set there. It began from r²SCAN's lowest minimum, or from the form with no hole, and r²SCAN's starts may include its result. In \"HSE06, relaxed\", levels and comparisons between sites take the lower of the two forms, unless that hole went over 4.2 Å away. Where it's over 0.1 eV the lower, those comparisons leave out the other methods' values that involve this charge, as a film's means always do. They leave out those values in every method where HSE06's hole didn't stay at the defect, and r²SCAN's lies over 0.2 eV above one that spread or went elsewhere. A hop moves the defect by over 1.5 Å, or changes which anions are bonded to each other. It keeps its charge all the way, and in r²SCAN has a barrier back of at least 0.15 eV. Ways on which the charge leaves for a band weren't aimed at, and don't count. An oxide ion often moves by pushing on the next, so any O within 3 Å of it may make that move. But where the spare's own place moves no more than 1.5 Å, it's called a rearrangement, and isn't ranked among the ion's hops. A peroxide's paths were searched without spin, so a lower one on which its two holes part would be missed. A hop's barrier is r²SCAN's highest saddle over the start, with no zero-point energy or correction for images. Where it has several, those within 0.1 eV of that one were tested too, and some lower ones, as where its prefactor is large. So was every saddle at which a peroxide's bond is over 1.6 Å long, or shared with a third O, as the hybrids raise those. Its rate adds the waiting time over any of them that lengthens the wait by a quarter or more in some method. An untested one may still be the slowest. A rate is along that one way, and counts no time in any minimum but the start. A hop's end may fall further. A single hop may be undone, so these aren't the activation energies of diffusion. Climbing-image nudged elastic bands (NEBs) ran towards the likeliest neighbouring minima. A saddle was sought at each hump, and any that converged was relaxed down both sides, until saddles, or NEBs with no hump, joined the two ends, or a few rounds had run. The lowest hops found are given, with each sort of end in turn. Rates are from harmonic transition-state theory with quantum modes and no thermal expansion, times Skodje and Truhlar's tunnelling factor for a parabolic barrier. A prefactor is one saddle's rate divided by exp(−barrier/kT), so it includes the zero-point energy, which the barrier leaves out. Every method's rate has r²SCAN's prefactor, in which any other mode within 15 cm⁻¹ of zero counts as 15. The modes are the whole cell's, at the lower cutoff. Structures and charges are r²SCAN's. A way that was still unjoined after a few rounds of NEBs was dropped, unless those put it under every joined hop, in which case more were run. In, Ga and Zn count as bonded to O, F or N within 2.65, 2.35 and 2.5 Å, and to Cl within 0.35 more. Two anions are bonded within 2.1 Å, or 2.3 with Cl. A metal's count of O leaves out an added O₂. Its bond to O is broken or made if it passes that length by 0.15 Å on both sides.", "film's_making": "The film is modelled by 8 cubic, periodic and stoichiometric cells of 171 atoms, with no surface and no hydrogen of their own. A learned potential cooled each from a melt, at 10 K/ps from 1,900 to 700 K, at no pressure. r²SCAN relaxed the cells to zero pressure, though a cube keeps a shear stress of about 1 GPa, and aged them: it put a vacancy (neutral, and +2) or a proton at each O, or a hydride beside each metal atom, relaxed, undid that and relaxed again, and kept any form that was over 0.04 eV lower with no O–O or metal–metal bond. A wider search can still find lower ones. A sputtered or ALD film isn't made so, and its structure may differ.", "known_errors": "At 14 sites of seven such defects in two compositions, r²SCAN's search was repeated with about twice the starts and paths. Two, of F and Cl in an O's place, found lower starts and hadn't ended. Of the others' 14 lowest barriers, eight stayed within 0.05 eV, and six fell, by 3 to 23%, so a lower hop is often missed. Converged again in cells four times as large, in r²SCAN at the lower cutoff, 13 barriers moved by 0.06 eV (root mean square; 4% of their mean), and one of them by about 20%. Another, which moves 26 atoms, didn't converge there. At the same structures, 94 r²SCAN barriers, none of them O₂'s, differed in VASP by 0.05 eV (root mean square; 4% of their mean), and the oxide ion's by 9%. Against the RPA at the same structures, 131 barriers of F, Cl, N₂ and the oxide ion differed by 8% in r²SCAN, 4% in HSE06, 5% in DD-PBE0 and 14% in HISS (root mean squares, over their mean of 1.3 eV). But 31 of a peroxide were on average 5% under the RPA's in r²SCAN, and 28% over it in HSE06, 33% in DD-PBE0 and 55% in HISS. These defects' prefactors weren't tested, and nor was the harmonic approximation.", "lab_check": "We know of no measured barrier or rate that is surely this defect's, so these values are unchecked.", "cell": {"atoms": "In36 Ga18 Zn18 O99", "side_Å": 13.0, "film's_density_g/cm³": 6.1}, "site": "cell 6, site 131, an O that was chosen at random, apart from its cell's others", "charges": [{"charge": "−2", "start": {"it_is": "an oxide ion", "its_anions": [{"atom": "O", "its_metals_(and_how_many_O_each_has)": "Zn at 1.98 Å (4 O), Zn at 2.05 Å (4 O), Zn at 2.09 Å (4 O), In at 2.23 Å (6 O)", "Bader_charge_e": -1.28}]}, "other_charges'_lowest_forms,_with_electrons_at_the_conduction_edge": {"0": {"away_Å": 5.7, "over_this_start,_with_that_move_but_no_barrier_eV": {"r²SCAN": 1.3, "HSE06": 1.58, "DD-PBE0": 2.31, "HISS": 2.4, "HSE06, relaxed": 1.67}}, "−1": {"away_Å": 0.2, "over_this_start,_with_that_move_but_no_barrier_eV": {"r²SCAN": 0.96, "HSE06": 1.31, "DD-PBE0": 1.69, "HISS": 1.78, "HSE06, relaxed": 1.29}}}, "search": "43 relaxations at neighbouring places, 28 NEBs and 28 saddles, some of which may be the same", "hops": [{"hop": "the spare oxide ion moves on", "the_spare's_place_moves,_whichever_O_takes_it,_by_Å": 3.82, "saddles_on_the_way": 1, "film's_change": {"furthest_move": "O by 1.78 Å", "move_over_0.5_Å": "2 O and 1 Zn", "bonds_broken": "2 In–O and 2 Zn–O", "bonds_made": "2 In–O and 2 Zn–O"}, "saddle": {"its_unstable_mode_moves_most": "O", "moving_O's_metals": "Ga at 1.81 Å (4 O), Zn at 1.83 Å (4 O)", "atoms_within_3.5_Å_of_the_moving_O_xyz": "O 0.00 0.00 0.00; Ga 0.96 -1.32 -0.77; Zn 0.36 0.99 1.50; O -1.53 -2.17 0.10; O 0.38 -1.00 -2.49; Zn 0.81 0.83 -2.52; O 2.78 -0.89 -0.54; In -2.87 -0.71 -0.42; O 2.12 1.86 1.13; O -0.06 -0.31 3.03; In -1.29 -1.83 2.16; O -2.89 1.37 -0.53; O -2.74 -0.26 1.86; O 0.89 -3.19 -0.69; O -0.85 1.88 -2.72; O -0.61 2.52 2.22", "imaginary_wavenumber_cm⁻¹": 92}, "end": {"it_is": "an oxide ion", "its_anions": [{"atom": "O", "its_metals_(and_how_many_O_each_has)": "Ga at 1.85 Å (4 O), Zn at 1.85 Å (4 O), Zn at 2.00 Å (4 O)", "Bader_charge_e": -1.29}]}, "end_over_the_start_eV": {"r²SCAN": 0.53, "HSE06": 0.52, "DD-PBE0": 0.53, "HISS": 0.56, "HSE06, relaxed": 0.5}, "barrier_eV": {"r²SCAN": 0.74, "HSE06": 0.79, "DD-PBE0": 0.8, "HISS": 0.86, "HSE06, relaxed": 0.79}, "barrier's_range_across_methods": {"eV": 0.12, "percent_of_their_mean": 15}, "zero-point_change_eV": -0.03, "rates": {"100 °C": {"prefactor_THz": 19.0, "log10_of_the_rate_per_second": {"r²SCAN": 3.3, "HSE06": 2.7, "DD-PBE0": 2.5, "HISS": 1.7, "HSE06, relaxed": 2.7}, "range_in_decades": 1.6}, "250 °C": {"prefactor_THz": 18.0, "log10_of_the_rate_per_second": {"r²SCAN": 6.2, "HSE06": 5.7, "DD-PBE0": 5.6, "HISS": 5.0, "HSE06, relaxed": 5.7}, "range_in_decades": 1.1}, "400 °C": {"prefactor_THz": 18.0, "log10_of_the_rate_per_second": {"r²SCAN": 7.7, "HSE06": 7.4, "DD-PBE0": 7.3, "HISS": 6.8, "HSE06, relaxed": 7.4}, "range_in_decades": 0.9}}}, {"hop": "the spare oxide ion moves on", "the_spare's_place_moves,_whichever_O_takes_it,_by_Å": 4.39, "saddles_on_the_way": 3, "film's_change": {"furthest_move": "O by 2.46 Å", "move_over_0.5_Å": "8 O, 1 In and 1 Zn", "bonds_broken": "5 In–O and 1 Zn–O", "bonds_made": "5 In–O, 2 Ga–O and 1 Zn–O"}, "saddle": {"its_unstable_mode_moves_most": "O", "moving_O's_metals": "Zn at 1.89 Å (5 O), Zn at 1.89 Å (4 O), Zn at 1.93 Å (4 O)", "atoms_within_3.5_Å_of_the_moving_O_xyz": "O 0.00 0.00 0.00; Zn 0.64 -1.78 -0.04; Zn -0.64 1.37 1.14; Zn -0.40 -0.01 -1.89; O 0.90 2.53 0.86; O 1.34 0.79 -2.41; O -0.76 0.07 2.80; O -0.33 -1.94 -2.20; In 2.15 1.90 -0.73; O -1.56 1.46 -2.08; O 1.16 -1.91 2.01; O -1.10 -2.83 0.44; In -1.42 -1.82 2.25; O 2.45 -2.08 -0.72", "imaginary_wavenumber_cm⁻¹": 98}, "end": {"it_is": "an oxide ion", "its_anions": [{"atom": "O", "its_metals_(and_how_many_O_each_has)": "Ga at 1.90 Å (5 O), Zn at 1.96 Å (4 O), In at 2.13 Å (7 O)", "Bader_charge_e": -1.3}]}, "end_over_the_start_eV": {"r²SCAN": 0.5, "HSE06": 0.54, "DD-PBE0": 0.55, "HISS": 0.58, "HSE06, relaxed": 0.55}, "barrier_eV": {"r²SCAN": 1.08, "HSE06": 1.12, "DD-PBE0": 1.12, "HISS": 1.14}, "barrier's_range_across_methods": {"eV": 0.06, "percent_of_their_mean": 6}, "zero-point_change_eV": 0.01, "rates": {"100 °C": {"prefactor_THz": 0.68, "log10_of_the_rate_per_second": {"r²SCAN": -2.7, "HSE06": -3.3, "DD-PBE0": -3.3, "HISS": -3.6}, "range_in_decades": 0.9}, "250 °C": {"prefactor_THz": 0.72, "log10_of_the_rate_per_second": {"r²SCAN": 1.5, "HSE06": 1.1, "DD-PBE0": 1.0, "HISS": 0.9}, "range_in_decades": 0.6}, "400 °C": {"prefactor_THz": 0.74, "log10_of_the_rate_per_second": {"r²SCAN": 3.8, "HSE06": 3.5, "DD-PBE0": 3.5, "HISS": 3.3}, "range_in_decades": 0.5}}, "notes": ["At the saddle, relaxing in HSE06 led to another structure, with a move of 0.7 Å, so that has no value."]}], "barriers_of_the_other_hops_that_were_found,_in_r²SCAN_at_the_lower_cutoff_eV": [1.59, 1.61, 1.73, 1.85, 1.91], "notes": ["While its hops were searched, it settled 0.13 eV under the first search's lowest form, in r²SCAN, and they start from there."]}, {"charge": "0", "start": {"it_is": "a peroxide ion", "bonds": ["O–O at 1.515 Å"], "its_anions": [{"atom": "O", "its_metals_(and_how_many_O_each_has)": "In at 2.25 Å (6 O), In at 2.34 Å (6 O)", "Bader_charge_e": -0.71}, {"atom": "O", "its_metals_(and_how_many_O_each_has)": "In at 2.23 Å (6 O), In at 2.29 Å (6 O), In at 2.30 Å (5 O)", "Bader_charge_e": -0.77}]}, "other_charges'_lowest_forms,_with_electrons_at_the_conduction_edge": {"−1": {"away_Å": 5.8, "over_this_start,_with_that_move_but_no_barrier_eV": {"r²SCAN": -0.34, "HSE06": -0.27, "DD-PBE0": -0.62, "HISS": -0.62, "HSE06, relaxed": -0.38}}, "−2": {"away_Å": 5.7, "over_this_start,_with_that_move_but_no_barrier_eV": {"r²SCAN": -1.3, "HSE06": -1.58, "DD-PBE0": -2.31, "HISS": -2.4, "HSE06, relaxed": -1.67}}}, "search": "36 relaxations at neighbouring places, 12 NEBs and 16 saddles, some of which may be the same", "hops": [{"hop": "the O–O bond passes to another pair of O", "saddles_on_the_way": 1, "film's_change": {"furthest_move": "O by 1.25 Å", "move_over_0.5_Å": "2 O", "bonds_made": "1 In–O"}, "saddle": {"its_unstable_mode_moves_most": "O", "bonds": ["O–O at 1.943 Å", "O–O at 2.057 Å"], "its_anions": [{"atom": "O", "its_metals_(and_how_many_O_each_has)": "Ga at 1.92 Å (4 O), In at 2.12 Å (5 O), In at 2.26 Å (6 O)", "Bader_charge_e": -1.03}, {"atom": "O", "its_metals_(and_how_many_O_each_has)": "In at 2.20 Å (6 O), In at 2.34 Å (7 O)", "Bader_charge_e": -0.69}, {"atom": "O", "its_metals_(and_how_many_O_each_has)": "In at 2.14 Å (6 O), In at 2.23 Å (5 O), In at 2.23 Å (6 O)", "Bader_charge_e": -1.06}], "moving_O's_metals": "In at 2.20 Å (6 O), In at 2.34 Å (7 O)", "atoms_within_3.5_Å_of_the_moving_O_xyz": "O 0.00 0.00 0.00; O -0.76 -0.71 1.64; O 0.67 1.57 -1.14; In -0.94 1.99 0.21; In 1.94 -1.28 -0.25; O 0.60 2.02 1.78; In -1.11 -2.54 0.64; O 2.26 -0.70 1.73; O 0.21 -2.84 -0.91; O -2.05 1.48 -1.61; In 2.18 2.06 0.42; In 0.73 0.30 3.01; Ga -2.59 -0.14 1.74; O 1.85 -1.13 -2.38; O -2.94 -1.33 0.29; O 3.11 0.66 -0.86; O -2.79 1.60 1.18", "imaginary_wavenumber_cm⁻¹": 355}, "end": {"it_is": "a peroxide ion", "bonds": ["O–O at 1.521 Å"], "its_anions": [{"atom": "O", "its_metals_(and_how_many_O_each_has)": "In at 2.33 Å (6 O), In at 2.39 Å (6 O), In at 2.49 Å (7 O)", "Bader_charge_e": -0.7}, {"atom": "O", "its_metals_(and_how_many_O_each_has)": "Ga at 1.97 Å (4 O), In at 2.25 Å (6 O), In at 2.33 Å (6 O)", "Bader_charge_e": -0.76}]}, "end_over_the_start_eV": {"r²SCAN": 0.19, "HSE06": 0.14, "DD-PBE0": 0.13, "HISS": 0.11, "HSE06, relaxed": 0.13}, "barrier_eV": {"r²SCAN": 0.99, "HSE06": 1.37, "DD-PBE0": 1.42, "HISS": 1.69, "HSE06, relaxed": 1.36}, "barrier's_range_across_methods": {"eV": 0.71, "percent_of_their_mean": 52}, "zero-point_change_eV": -0.03, "rates": {"100 °C": {"prefactor_THz": 15.0, "log10_of_the_rate_per_second": {"r²SCAN": -0.1, "HSE06": -5.3, "DD-PBE0": -6.0, "HISS": -9.7, "HSE06, relaxed": -5.2}, "range_in_decades": 9.6}, "250 °C": {"prefactor_THz": 13.0, "log10_of_the_rate_per_second": {"r²SCAN": 3.6, "HSE06": -0.1, "DD-PBE0": -0.6, "HISS": -3.2, "HSE06, relaxed": 0.0}, "range_in_decades": 6.8}, "400 °C": {"prefactor_THz": 12.0, "log10_of_the_rate_per_second": {"r²SCAN": 5.7, "HSE06": 2.8, "DD-PBE0": 2.5, "HISS": 0.4, "HSE06, relaxed": 2.9}, "range_in_decades": 5.3}}}], "barriers_of_the_other_hops_that_were_found,_in_r²SCAN_at_the_lower_cutoff_eV": [1.09, 1.44, 1.61, 1.97, 2.12, 2.48], "notes": ["In r²SCAN, HSE06, DD-PBE0, HISS and relaxed HSE06, another charge's lowest form lies under the top of every hop that was found, so it may sooner change its charge in a film that has free electrons. Doing so in place may take more."]}], "note_on_the_runs": "A run of rough relaxations has up to four, with the time of all and the steps of the longest.", "run_times": ["rough r²SCAN relaxations of a search, in our DFT code, 21 runs (172 atoms): 348 to 3,072 s each on 4 vCPUs (AMD EPYC, Intel Xeon).", "rough r²SCAN bands, with their saddles and descents, in our DFT code, 40 runs (172 atoms): 212 to 8,489 s each on 4 vCPUs (AMD EPYC, Intel Xeon).", "r²SCAN saddle search and single point, in our DFT code, 3 runs (172 atoms): 268 to 1,431 s each on 8 vCPUs (AMD EPYC, Intel Xeon).", "single points in HSE06, DD-PBE0, HISS, with the search for lower states, in our DFT code, 2 runs (172 atoms): 44 to 51 s each on one H100.", "HSE06 saddle search and single point, in our DFT code, 3 runs (172 atoms): 856 to 2,074 s each on 16 vCPUs (AMD EPYC, Intel Xeon).", "r²SCAN relaxation and single point, in our DFT code, 3 runs (172 atoms): 226 to 908 s each on 8 vCPUs (AMD EPYC, Intel Xeon).", "single points in HSE06, DD-PBE0, HISS, with the search for lower states, in our DFT code, 4 runs (172 atoms): 612 to 2,466 s each on 16 vCPUs (AMD EPYC, Intel Xeon).", "HSE06 relaxation and single point, in our DFT code, 2 runs (172 atoms): 390 to 1,850 s each on 16 vCPUs (AMD EPYC, Intel Xeon).", "the whole cell's rough r²SCAN force constants, by finite differences, in our DFT code, 5 runs (172 atoms): 186 to 199 s each on one H100.", "HSE06 relaxation and single point, in our DFT code (172 atoms): 23 s on one H100."]}